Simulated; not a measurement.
{"material": "P3₂21 CaIr₂P₂(10-10) on P6₃/mmc MnTe(11-20)", "family": "junctions of semiconductors and insulators", "design": {"substrate": "MnTe", "film": "CaIr2P2", "fit": 1}, "method": "One abrupt interface between two stoichiometric slabs in vacuum, at 0 K, with the film strained to the substrate. Indices are on the axes of each space group's standard setting. Each crystal was relaxed beforehand in r²SCAN+rVV10 in VASP. The learned potential PET-MAD ranked its faces and endings, and with D3 chose the arrangement, and but for magnetic metals and some other magnets set the film's thinning and inner displacements and each slab's far face, which DFT holds as they are. r²SCAN+rVV10 in our DFT code (PAW, 480 eV, dipole correction) relaxed up to 6 Å on each side of the interface, and the same atoms of each slab alone, for up to three pairs of endings. The values are those of the pair with the highest work of separation less the cost of its two cuts, which is the potential's less what the bare slabs gain in DFT. Band edges are those of the unstrained bulk crystals in HSE06, plus any spin–orbit shift from r²SCAN in VASP, lined up by the atoms' potentials in each slab's middle, and followed to the interface along any field there.", "check_against_measurements": {"summary": "The valence offsets were compared with published measurements on 103 pairs, whatever face was measured, and the conduction offsets on 40, many of them derived from measured gaps. They were 0.91 and 0.93 eV off (root mean square). Half of the valence offsets were within 0.38 eV, but 19 missed by over 1 eV, and the worst by 3.9 eV. Sorted afterwards, those with a face that is said to be made neutral by a partly filled plane, or with a warning of a field, did no better than predicting no change, and those with a gap of over 6 eV were about 1.2 eV off. The work and the dipole are unchecked. About a fifth of the library was added after this comparison: most of its magnets, ordered alloys and semimetals, every crystal of over 24 atoms, and those with Pr, Nd or a noble gas.", "properties": {"valence offset": {"bar": "missed, with a mean error in a change of 0.92 eV, against a bar of 0.35 and 1.76 for predicting no change", "least_change_taken_as_resolved": "0.95 eV"}, "conduction offset": {"bar": "missed, with a mean error in a change of 0.70 eV, against a bar of 0.35 and 1.42 for predicting no change", "least_change_taken_as_resolved": "0.95 eV"}}}, "warnings": ["HSE06 can miss a magnet's gap by over 1 eV. It makes those of iron(III)'s and chromium(III)'s oxides too wide, and those of manganese(II)'s compounds too narrow.", "Nothing tests how far the two crystals would react in time, or whether this interface could be grown. Other faces, endings or oxygen contents can give very different values."], "caution": "Some of these results are doubtful; see the notes after them.", "substrate": {"formula": "MnTe", "space_group": "P6_3/mmc", "lattice_lengths_A": [4.113, 4.113, 6.571], "face": "(11-20)", "cells_in_the_ending": 1, "outer_planes_before_relaxing": "Mn₂Te₂, Mn₂Te₂ at 2.1 Å", "on_the_relaxed_bare_face": "each element's outermost atom lies at a depth of 0.0 Å for Te and 0.7 Å for Mn", "space_group_note": "The group is that without the spins. The cell was relaxed in a magnetic order of lower symmetry.", "hse06_gap_eV": 1.07, "r2scan_rvv10_gap_without_spin_orbit_coupling_eV": 0.75, "spin_orbit_coupling_included": true, "bare_ionisation_energy_eV": 5.01, "bare_electron_affinity_eV": 3.94}, "film": {"formula": "CaIr2P2", "space_group": "P3_221", "lattice_lengths_A": [6.59, 6.59, 7.04], "face": "(10-10)", "cells_in_the_ending": 1, "outer_planes_before_relaxing": "Ir, Ca at 0.7 Å, P at 1.0 Å, P at 1.7 Å (the cut goes through a plane of Ir₂, and leaves it partly filled, with Ir)", "on_the_relaxed_bare_face": "each element's outermost atom lies at a depth of 0.0 Å for Ir, 0.7 Å for Ca and 0.8 Å for P", "note": "The lattice lengths are the unstrained crystal's, and the bare levels the strained film's.", "hse06_gap_eV": 0.67, "r2scan_rvv10_gap_without_spin_orbit_coupling_eV": 0.55, "spin_orbit_coupling_included": true, "bare_ionisation_energy_eV": 3.69, "bare_electron_affinity_eV": 3.02}, "fit": "1 cell of CaIr₂P₂(10-10) on 1 of MnTe(11-20), with [1-210] along [0001], in 46.8 Å² and 104 atoms; the film is strained by +1.2% and −0.3% in the plane and −0.4% along its normal", "values": {"valence_offset_eV": -0.14, "conduction_offset_eV": -0.54, "work_of_separation_J_per_m2": 1.35, "shortest_distance_across_A": 2.43, "interface_dipole_eV": -1.46, "alignment": "between types I and II, as the two valence edges are nearly level"}, "standard_errors": {}, "definitions": {"valence_offset_eV": "The film's valence edge less the substrate's.", "conduction_offset_eV": "The film's conduction edge less the substrate's.", "work_of_separation_J_per_m2": "The energy to part the interface into two relaxed slabs, with the film still strained.", "shortest_distance_across_A": "The shortest distance between an atom of the substrate and one of the film.", "interface_dipole_eV": "How far joining raises the film's levels against the substrate's, from where a common vacuum level puts them."}, "search": ["the learned potential PET-MAD, with D3's dispersion, relaxed 32 placings, and has a work of separation of 1.33 J/m² for this one", "MnTe ends, before relaxing and in one cell of its face, in Mn₂Te₂, Mn₂Te₂ at 2.1 Å", "CaIr₂P₂ ends, before relaxing and in one cell of its face, in Ir, Ca at 0.7 Å, P at 1.0 Å, P at 1.7 Å (the cut goes through a plane of Ir₂, and leaves it partly filled, with Ir)", "CaIr₂P₂ is chiral, and the search may have laid it in either hand", "the potential has no spin, and was given Mg in place of Mn"], "other_endings": [], "bonding": "shortest distance across 2.43 Å (P–Mn, the film's atom first); contacts within 1.17 times their covalent radii and 0.7 Å of both atoms' shortest: P–Mn 4.3 per nm² at 2.43–2.53 Å, Ir–Te 4.3 per nm² at 2.70–2.80 Å, Ir–Mn 2.1 per nm² at 3.03 Å, Ca–Te 4.3 per nm² at 3.10–3.12 Å", "magnetism": ["bulk MnTe is antiferromagnetic, with 4.3 µB on Mn, which came lowest from 6 collinear starts in VASP's r²SCAN before it was relaxed, by 33 meV for each magnetic atom; longer and non-collinear orders weren't tried, and the real crystal's may differ", "in our DFT code's spheres, which differ from VASP's, its magnetic atoms nearest the interface have 4.0 µB on Mn, against 4.3 µB on Mn at the bare face; inside the slab they have 4.4 µB on Mn", "MnTe's cells are counted as magnetic ones, and its slab's moments needn't cancel", "MnTe's spin–orbit shifts are for one arbitrary direction of its spins", "with spins started as in the bulk, the joined cell has −0.1 µB, and its parts 0.0"], "moments_of_the_structures_atoms_bohr_magnetons": [4.36, -4.36, 0.0, -0.0, 4.42, -4.42, 0.0, 0.0, 4.37, -4.37, 0.0, -0.0, 4.38, -4.38, -0.0, -0.0, 4.35, -4.35, 0.0, -0.0, 4.35, -4.35, -0.0, -0.0, 4.35, -4.35, -0.0, -0.0, 4.35, -4.36, -0.0, -0.0, 4.36, -4.38, -0.0, -0.0, 4.34, -4.35, -0.0, -0.0, 4.03, -4.26, 0.01, -0.02, 0.0, 0.0, 0.0, 0.0, 0.0, 0.0, 0.0, 0.0, 0.0, 0.0, 0.0, 0.0, 0.0, 0.0, 0.0, 0.0, 0.0, 0.0, 0.0, 0.0, 0.0, 0.0, 0.0, 0.0, 0.0, 0.0, 0.0, 0.0, 0.0, 0.0, 0.0, 0.0, 0.0, 0.0, 0.0, 0.0, 0.0, 0.0, 0.0, 0.0, 0.0, 0.0, 0.0, 0.0, 0.01, 0.0, 0.0, 0.0, 0.0, 0.01, 0.0, 0.0, -0.0, 0.02, -0.01, -0.0, 0.01, -0.03, -0.0, -0.01], "structure": {"cell_A": [[6.571, 0.0, 0.0], [0.0, 7.123, 0.0], [0.0, 0.0, 60.48]], "symbols": "Mn Mn Te Te Mn Mn Te Te Mn Mn Te Te Mn Mn Te Te Mn Mn Te Te Mn Mn Te Te Mn Mn Te Te Mn Mn Te Te Mn Mn Te Te Mn Mn Te Te Mn Mn Te Te Ir Ca P P Ir P Ca Ir Ir P Ir P P Ca Ir Ir Ca P P Ir P Ca Ir Ir P Ir P P Ca Ir Ir Ca P P Ir P Ca Ir Ir P Ir P P Ca Ir Ir Ca P P Ir P Ca Ir Ir P Ir P P Ca Ir", "substrate_atoms": 44, "positions_from_the_learned_potential_A": [[6.57, 0.0, 8.26], [3.28, 0.0, 8.27], [4.93, 4.98, 7.51], [1.64, 2.15, 7.51], [6.56, 3.57, 9.67], [3.28, 3.56, 9.68], [4.93, 1.29, 10.11], [1.64, 5.83, 10.11], [6.57, 0.0, 12.22], [3.28, 0.0, 12.22], [4.93, 4.75, 12.05], [1.64, 2.37, 12.05], [0.0, 3.56, 14.25], [3.29, 3.56, 14.25], [4.93, 1.19, 14.25], [1.64, 5.94, 14.25], [0.0, 0.0, 16.31], [3.29, 0.0, 16.31], [4.93, 4.75, 16.31], [1.64, 2.37, 16.31], [0.0, 3.56, 18.37], [3.29, 3.56, 18.37], [4.93, 1.19, 18.37], [1.64, 5.94, 18.37], [0.0, 0.0, 20.42], [3.29, 0.0, 20.42], [4.93, 4.75, 20.42], [1.64, 2.37, 20.42], [0.0, 3.56, 22.48], [3.29, 3.56, 22.48], [4.93, 1.19, 22.48], [1.64, 5.94, 22.48], [0.02, 7.1, 24.62], [3.29, 0.02, 24.63], [4.92, 4.76, 24.58], [1.63, 2.38, 24.6], [6.55, 3.64, 26.67], [3.26, 3.55, 26.64], [5.01, 1.22, 26.71], [1.63, 5.95, 26.86], [0.03, 7.07, 29.44], [3.46, 0.17, 28.74], [4.83, 4.78, 28.77], [1.55, 2.27, 28.86], [0.59, 0.28, 52.97], [3.23, 6.26, 52.33], [1.77, 1.91, 52.15], [0.48, 5.81, 51.55], [1.54, 3.84, 50.92], [3.86, 3.48, 51.01], [6.0, 1.48, 50.36], [2.92, 1.47, 50.14], [5.36, 5.02, 50.2], [3.84, 6.52, 49.55], [1.51, 6.21, 49.4], [0.46, 4.16, 48.9], [1.52, 1.15, 48.3], [3.28, 3.81, 48.05], [3.49, 0.28, 47.47], [0.21, 2.65, 47.28], [6.49, 6.21, 46.79], [4.84, 1.75, 46.46], [3.7, 5.91, 45.82], [4.74, 3.84, 45.31], [0.47, 3.54, 45.19], [2.58, 1.46, 44.54], [6.09, 1.46, 44.53], [2.01, 5.03, 44.54], [0.47, 6.51, 43.88], [4.74, 6.21, 43.76], [3.69, 4.13, 43.26], [4.82, 1.16, 42.61], [6.5, 3.83, 42.28], [0.21, 0.28, 41.79], [3.5, 2.65, 41.6], [3.21, 6.21, 41.11], [1.55, 1.75, 40.78], [0.42, 5.91, 40.14], [1.46, 3.84, 39.62], [3.76, 3.54, 39.5], [5.87, 1.46, 38.85], [2.8, 1.46, 38.84], [5.3, 5.03, 38.85], [3.76, 6.51, 38.2], [1.46, 6.21, 38.08], [0.41, 4.13, 37.57], [1.54, 1.16, 36.92], [3.21, 3.83, 36.6], [3.49, 0.28, 36.1], [0.21, 2.64, 35.93], [0.01, 6.27, 35.26], [4.83, 1.75, 35.09], [3.72, 5.89, 34.5], [4.82, 3.84, 34.04], [0.56, 3.53, 33.85], [2.68, 1.44, 33.04], [6.18, 1.45, 33.2], [2.03, 5.07, 33.17], [0.52, 6.57, 32.18], [4.75, 6.22, 32.48], [3.79, 4.18, 31.98], [4.95, 1.07, 31.18], [0.03, 3.75, 31.07], [3.74, 2.75, 30.37]], "relaxed_positions_A": [[6.57, 0.0, 8.26], [3.28, 0.0, 8.27], [4.93, 4.98, 7.51], [1.64, 2.15, 7.51], [6.56, 3.57, 9.67], [3.28, 3.56, 9.68], [4.93, 1.29, 10.11], [1.64, 5.83, 10.11], [6.57, 0.0, 12.22], [3.28, 0.0, 12.22], [4.93, 4.75, 12.05], [1.64, 2.37, 12.05], [0.0, 3.56, 14.25], [3.29, 3.56, 14.25], [4.93, 1.19, 14.25], [1.64, 5.94, 14.25], [0.0, 0.0, 16.31], [3.29, 0.0, 16.31], [4.93, 4.75, 16.31], [1.64, 2.37, 16.31], [0.0, 3.56, 18.37], [3.29, 3.56, 18.37], [4.93, 1.19, 18.37], [1.64, 5.94, 18.37], [0.0, 0.0, 20.42], [3.29, 0.0, 20.42], [4.93, 4.75, 20.42], [1.64, 2.37, 20.42], [0.0, 3.56, 22.48], [3.29, 3.56, 22.48], [4.93, 1.19, 22.48], [1.64, 5.94, 22.48], [0.03, 7.1, 24.63], [3.28, -0.0, 24.6], [4.94, 4.77, 24.53], [1.62, 2.37, 24.55], [6.57, 3.61, 26.61], [3.28, 3.59, 26.51], [4.94, 1.25, 26.63], [1.64, 5.9, 26.78], [-0.05, 7.1, 29.79], [3.51, 0.17, 28.69], [4.81, 4.8, 28.65], [1.51, 2.09, 28.76], [0.68, 0.27, 52.9], [3.32, 6.26, 52.26], [1.86, 1.91, 52.08], [0.57, 5.8, 51.48], [1.63, 3.84, 50.85], [3.95, 3.48, 50.94], [6.09, 1.47, 50.29], [3.01, 1.47, 50.07], [5.45, 5.01, 50.13], [3.93, 6.51, 49.48], [1.6, 6.2, 49.33], [0.55, 4.15, 48.83], [1.61, 1.15, 48.22], [3.37, 3.81, 47.98], [3.58, 0.28, 47.4], [0.3, 2.64, 47.21], [6.58, 6.2, 46.72], [4.93, 1.75, 46.39], [3.79, 5.91, 45.75], [4.83, 3.83, 45.24], [0.56, 3.54, 45.11], [2.67, 1.46, 44.47], [6.18, 1.46, 44.46], [2.1, 5.02, 44.47], [0.56, 6.5, 43.81], [4.83, 6.2, 43.69], [3.78, 4.12, 43.19], [4.91, 1.15, 42.53], [6.59, 3.83, 42.21], [0.3, 0.28, 41.71], [3.59, 2.64, 41.53], [3.3, 6.2, 41.03], [1.64, 1.75, 40.7], [0.51, 5.91, 40.07], [1.55, 3.83, 39.55], [3.85, 3.54, 39.43], [5.96, 1.46, 38.78], [2.89, 1.46, 38.77], [5.39, 5.02, 38.78], [3.85, 6.5, 38.12], [1.55, 6.2, 38.01], [0.5, 4.12, 37.5], [1.63, 1.15, 36.85], [3.3, 3.83, 36.52], [3.58, 0.28, 36.03], [0.3, 2.64, 35.86], [0.02, 6.24, 35.26], [4.92, 1.77, 35.03], [3.74, 5.92, 34.37], [4.81, 3.85, 33.89], [0.54, 3.55, 33.78], [2.67, 1.45, 33.07], [6.15, 1.48, 33.06], [2.05, 5.06, 33.07], [0.54, 6.58, 32.2], [4.79, 6.23, 32.33], [3.77, 4.2, 31.86], [4.86, 1.14, 31.12], [0.04, 3.75, 30.95], [3.67, 2.78, 30.21]], "largest_force_eV_per_A": 0.064}, "notes_on_the_results": {"warnings": ["Alone, the slab of CaIr₂P₂ has states deep in its gap, as a face that isn't fully reconstructed does. Its bare levels, the dipole and the work may therefore be far from a real surface's, and so may the line-up where the crystals hardly bond.", "The joined cell has next to no gap in r²SCAN, so the offsets depend on how the states there are filled."]}, "run_times": ["structure search with the learned potential PET-MAD and D3 (104 atoms): 205 s on 16 vCPUs (AMD EPYC).", "r²SCAN+rVV10 potentials and edges of a bulk crystal in our DFT code, 2 runs (4 to 15 atoms): 6 to 7 s each on 16 vCPUs (AMD EPYC).", "HSE06 band edges of a bulk crystal in our DFT code (4 atoms): 14 s on 16 vCPUs (AMD EPYC).", "HSE06 band edges of a bulk crystal in our DFT code (15 atoms): 17 s on 60 vCPUs (AMD EPYC).", "r²SCAN+rVV10 relaxation of a slab in our DFT code, 3 runs (44 to 104 atoms): 174 to 1,371 s each on 16 vCPUs (Intel Xeon).", "r²SCAN+rVV10 single point of a slab in our DFT code (104 atoms): 279 s on 60 vCPUs (Intel Xeon).", "r²SCAN+rVV10 single point of a slab in our DFT code, 2 runs (44 to 60 atoms): 82 to 172 s each on 16 vCPUs (Intel Xeon)."]}